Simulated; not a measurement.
{"formula": "V9Se8", "space_group": "P1", "property": "effective masses", "method": {"name": "r²SCAN without spin–orbit coupling or phonons, as the bare bands' conductivity masses, averaged over each edge's carriers at 300 K", "program": "The DFT code and BoltzTraP2 26.3.1", "known_error": "We have no test on magnets or on bands as narrow as its electrons' and holes', whose masses depend strongly on the functional, and whose real carriers often hop as small polarons."}, "notes": ["A carrier's mass is the harmonic mean over directions.", "The distance to the next band is the least at one k-point, among the states within 0.1 eV of the edge.", "The moments are held in their order, which a real crystal may have lost at 300 K. Another order, even of nearly the same energy, can halve or double a heavy mass.", "Values are capped at 50 mₑ. A heavier mass is only rough, and the interpolation's noise can make it far too light.", "The remaining notes are on the crystal's structure and ground state.", "r²SCAN can choose the wrong magnetic order, or give one to a crystal that really has none."], "caution": "Some of these results are doubtful; see the notes after them.", "structure": {"cell": {"a": 6.75, "b": 6.986, "c": 7.318, "alpha": 74.93, "beta": 74.44, "gamma": 88.69}, "sites": [["V", "1a", 0, 0, 0], ["V", "1a", 0.0105, 0.9862, 0.5021], ["V", "1a", 0.178, 0.3723, 0.862], ["V", "1a", 0.2243, 0.3824, 0.3466], ["V", "1a", 0.6702, 0.2269, 0.0262], ["V", "1a", 0.8502, 0.6155, 0.3878], ["V", "1a", 0.8457, 0.6028, 0.8821], ["V", "1a", 0.919, 0.2952, 0.6656], ["V", "1a", 0.9276, 0.3014, 0.2197], ["Se", "1a", 0.136, 0.6364, 0.5542], ["Se", "1a", 0.1389, 0.6446, 0.0562], ["Se", "1a", 0.2633, 0.1175, 0.6501], ["Se", "1a", 0.2693, 0.1106, 0.1577], ["Se", "1a", 0.5895, 0.4897, 0.7298], ["Se", "1a", 0.6051, 0.4985, 0.2244], ["Se", "1a", 0.7232, 0.9568, 0.829], ["Se", "1a", 0.7243, 0.9672, 0.3355]], "relaxed_in": "r²SCAN", "starting_structure": "a guess, made by putting other elements into another crystal's structure, and relaxing or resizing it with learned potentials"}, "values": {"electron_mass_mₑ": 9.3, "electron_masses_by_direction_mₑ": {"at 20° from c": 5.7, "at 21° from the normal to the ac plane": 7.3, "at 2° from the normal to the bc plane": "over 50"}, "electron_density_of_states_mass_mₑ": 7.2, "effective_density_of_conduction_states_at_300_K_per_cm3": 4.8e+20, "distance_to_the_next_conduction_band_of_its_spin_eV": 0.0, "hole_mass_mₑ": 3.2, "hole_masses_by_direction_mₑ": {"at 36° from the normal to the ab plane": 1.5, "at 49° from the normal to the bc plane": 4.5, "at 32° from a": 16}, "hole_density_of_states_mass_mₑ": 4.8, "effective_density_of_valence_states_at_300_K_per_cm3": 2.6e+20, "distance_to_the_next_valence_band_of_its_spin_eV": 0.02}, "ground_state": {"method": "r²SCAN", "program": "dft", "energy_above_hull_meV_per_atom": 97, "magnetic_order": "antiferromagnetic"}, "notes_on_the_results": {"notes": ["Electrons: 5.74 mₑ at 20° from c, 7.35 at 21° from the normal to the ac plane and 94 at 2° from the normal to the bc plane, with a harmonic mean of 9.35. Their density-of-states mass, with all bands and valleys, is 7.20 mₑ. At the edge's own wavevector, the next band of its spin lies 0.13 eV higher. Among the states within 0.1 eV of the edge, that vertical distance falls to zero.", "The gap of these bands, 0.31 eV, is well under HSE06's, 0.80, but HSE06 can overstate the gaps of such compounds, so either may be the nearer.", "The real crystal may be a metal, without these band edges.", "The magnetic cell is twice as large as the crystal's primitive cell. That folds the bands, so the next band can be the same one, brought from another wavevector.", "The remaining notes are on the crystal's structure and ground state.", "Without a U, the gap in r²SCAN of a compound with moments on an open d shell can be several times too narrow."]}, "run_times": {"this_property": ["r²SCAN single point with band energies, 6 runs (34 atoms, 72 k-points, spin-polarised): from 71 s (bands at 1 k-point) to 10 min (bands at 263 k-points) on 16 vCPUs, summing to 43 min.", "BoltzTraP2, band interpolation and Boltzmann transport (34 atoms, 20 bands, 563 irreducible k-points): 9 s on 4 vCPUs (AMD EPYC).", "Together these used 11 vCPU-hours."]}}